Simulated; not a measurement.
{"step": "CCHCHCCHO* → CCHCHC* + HCO*", "face": "Ir(111)", "method": "r²SCAN+rVV10 single points in two plane-wave PAW programs, our DFT code and VASP 6.6.1 (at 600 eV, mostly on its GW or hard potentials, with real-space projectors and from a rough start in RPBE), on a saddle and the minima on its two sides, as rev-vdW-DF2 made them from a learned potential's path. They share the slab of 96 atoms, the k-mesh and the smearing. Both values are without spin, so that they can be compared. rev-vdW-DF2 found no moment at the saddle, though r²SCAN may have a lower, magnetic state. The minima needn't be the lowest states of the reactants and products, and a star marks what is adsorbed. This tests the programs, and says nothing of the functional's own error.", "bonded": {"before": "C to 3 Ir; C to 1 Ir (×2); C to 2 Ir; O to 1 Ir", "top": "C to 3 Ir (×2); C to 1 Ir (×3); O to 1 Ir", "after": "C to 3 Ir (×2); C to 1 Ir (×2); C to 2 Ir; O to 1 Ir"}, "top_above_the_minimum_before_it_eV": {"our DFT code": 0.592, "VASP": 0.596, "difference": "0.004 eV, 0.7% of their mean size"}, "top_above_the_minimum_after_it_eV": {"our DFT code": 0.852, "VASP": 0.853, "difference": "0.001 eV, 0.1% of their mean size"}, "run_times": ["r²SCAN+rVV10 single point on a slab in our DFT code, with a search for lower electronic states, 3 runs (105 atoms): 380 to 409 s each on 16 vCPUs (AMD EPYC)."]}